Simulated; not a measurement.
{"material": "P2₁/m MoTe₂(001) on C2/c ZnSiO₃(110)", "family": "metals on semiconductors and insulators", "design": {"substrate": "ZnSiO3", "film": "MoTe2 P2_1/m", "fit": 1}, "method": "One abrupt interface between two stoichiometric slabs in vacuum, at 0 K, with the film strained to the substrate. Indices are on the axes of each space group's standard setting. Each crystal was relaxed beforehand in r²SCAN+rVV10 in VASP. The learned potential PET-MAD ranked its faces and endings, and with D3 chose the arrangement, and but for magnetic metals and some other magnets set the film's thinning and inner displacements and each slab's far face, which DFT holds as they are. r²SCAN+rVV10 in our DFT code (PAW, 480 eV, dipole correction) relaxed up to 6 Å on each side of the interface, and the same atoms of each slab alone, for up to three pairs of endings. The values are those of the pair with the highest work of separation less the cost of its two cuts, which is the potential's less what the bare slabs gain in DFT. Band edges are those of the unstrained bulk crystals in HSE06, plus any spin–orbit shift from r²SCAN in VASP, lined up by the atoms' potentials in each slab's middle, and followed to the interface along any field there.", "check_against_measurements": {"summary": "The barriers were compared with published measurements on 249 pairs, whatever face was measured and with a pair's two barriers related by its measured gap, and were 0.45 eV off for electrons and 0.53 for holes (root mean square), with the largest misses on wide gaps. Their differences between two substrates under one metal beat predicting none, though for electrons only narrowly without the gaps of over 5 eV, but those between two metals on one substrate didn't: they were 0.44 eV off against 0.38, though 70% of those measured at 0.2 eV or more had the right sign. The works were compared with those of 62 pairs, mostly from liquid drops on ceramics or glass and then raised by 28% (the median by which the solid metals' calculated surface energies exceed their liquids' measured surface tensions), and were 0.76 J/m² too high on average, most of all on nitrides, SiC and diamond, and their differences were worse than predicting none (1.04 against 0.54 J/m²). The dipole is unchecked. Where two metals' barriers were calculated to differ by 0.65 eV or more, the measured difference was typically a third of that, so a ranking of metals is the calculation's, and may not hold in real contacts. The 25 electron barriers that were calculated at 0.6 eV or less, with 1.5 eV or more for holes, were 0.5 eV too low on average. About a fifth of the library was added after this comparison: most of its magnets, ordered alloys and semimetals, every crystal of over 24 atoms, and those with Pr, Nd or a noble gas. Eleven electron barriers with those metals, seven of them Cr's, were then 0.77 eV off, or 0.43 without Cr on BN, which was 2.2 eV too low. Three more were stopped unfinished.", "properties": {"electron barrier": {"bar": "missed, with an error in a change of substrate of 0.63 eV, against a bar of 0.40 and 1.31 for predicting no change", "least_change_taken_as_resolved": "0.65 eV"}, "hole barrier": {"bar": "missed, with an error in a change of substrate of 0.80 eV, against a bar of 0.40 and 1.71 for predicting no change", "least_change_taken_as_resolved": "0.8 eV"}}, "failed": {"a barrier's change between two metals on one substrate": "an error of 0.44 eV, against a bar of 0.40 and 0.38 for predicting no change", "work of separation": "an error in a change of 1.04 J/m², against a bar of 0.45 and 0.54 for predicting no change"}}, "known_limit": "Against measurements of liquid metals on crystals with a gap, this method's works of separation did worse than predicting no change. They are those of ideal, clean faces, and can be many times the measured ones, above all on diamond, SiC and nitrides.", "warnings": ["Nothing tests how far the two crystals would react in time, or whether this interface could be grown. Other faces, endings or oxygen contents can give very different values."], "caution": "Some of these results are doubtful; see the notes after them.", "substrate": {"formula": "ZnSiO3", "space_group": "C2/c", "lattice_lengths_A": [9.714, 9.108, 5.284], "face": "(110)", "cells_in_the_ending": 1, "outer_planes_before_relaxing": "O, ZnO at 0.5 Å, ZnSiO at 1.2 Å, O at 1.9 Å", "on_the_relaxed_bare_face": "each element's outermost atom lies at a depth of 0.0 Å for O, 0.6 Å for Zn and 1.0 Å for Si", "hse06_gap_eV": 5.55, "r2scan_rvv10_gap_without_spin_orbit_coupling_eV": 4.15, "spin_orbit_coupling_included": true, "bare_ionisation_energy_eV": 9.29, "bare_electron_affinity_eV": 3.74}, "film": {"formula": "MoTe2", "space_group": "P2_1/m", "lattice_lengths_A": [6.331, 3.497, 14.167], "face": "(001)", "cells_in_the_ending": 1, "outer_planes_before_relaxing": "Te, Te at 0.6 Å, Mo₂ at 2.1 Å", "on_the_relaxed_bare_face": "each element's outermost atom lies at a depth of 0.0 Å for Te and 1.9 Å for Mo", "note": "The lattice lengths are the unstrained crystal's, and the bare levels the strained film's.", "bare_work_function_eV": 4.7}, "fit": "3 cells of MoTe₂(001) on 2 of ZnSiO₃(110), with [110] along [1-12], in 67.9 Å² and 156 atoms; the film is strained by +1.5% and +0.7% in the plane and −1.4% along its normal", "values": {"electron_barrier_eV": 1.68, "hole_barrier_eV": 3.87, "work_of_separation_J_per_m2": 0.38, "shortest_distance_across_A": 2.79, "interface_dipole_eV": -0.72}, "standard_errors": {"electron_barrier_eV": 0.01, "hole_barrier_eV": 0.01, "interface_dipole_eV": 0.01}, "definitions": {"electron_barrier_eV": "The substrate's conduction edge less the Fermi level.", "hole_barrier_eV": "The Fermi level less the substrate's valence edge.", "work_of_separation_J_per_m2": "The energy to part the interface into two relaxed slabs, with the film still strained.", "shortest_distance_across_A": "The shortest distance between an atom of the substrate and one of the film.", "interface_dipole_eV": "How far joining raises the film's levels against the substrate's, from where a common vacuum level puts them.", "standard_errors": "Rough allowances for tied endings, a field in a slab, charge in r²SCAN's bands or a semimetal's gap on the k-mesh. They aren't statistical, and leave out the method's own error."}, "search": ["the learned potential PET-MAD, with D3's dispersion, relaxed 32 placings of 2 pairs of endings, and has a work of separation of 0.42 J/m² for this one", "ZnSiO₃ ends, before relaxing and in one cell of its face, in O, ZnO at 0.5 Å, ZnSiO at 1.2 Å, O at 1.9 Å", "MoTe₂ ends, before relaxing and in one cell of its face, in Te, Te at 0.6 Å, Mo₂ at 2.1 Å"], "other_endings": ["in the same DFT with MoTe₂ ending in another arrangement of the same planes, which ranks 0.00 J/m² behind: electron barrier 1.66 eV, hole barrier 3.89 eV, dipole −0.70 eV and work of separation 0.38 J/m², with a bare work function of 4.70 eV for MoTe₂ and Te–Zn nearest across (its joined cell's furthest atom, of Zn, moved 0.55 Å)", "another pair of endings ties with the first, in this ranking or in the potential's alone, so its values could have come first"], "bonding": "shortest distance across 2.79 Å (Te–Zn, the film's atom first); contacts within 1.17 times their covalent radii and 0.7 Å of both atoms' shortest: Te–Zn 1.5 per nm² at 2.79 Å", "structure": {"cell_A": [[3.541, 6.426, 0.0], [-7.027, 6.426, 0.0], [0.0, 0.0, 46.08]], "symbols": "O Zn O O Si Zn O O O Si Si O O O Zn Si O O Zn O O Zn O O Si Zn O O O Si Si O O O Zn Si O O Zn O O Zn O O Si Zn O O O Si Si O O O Zn Si O O Zn O O Zn O O Si Zn O O O Si Si O O O Zn Si O O Zn O O Zn O O Si Zn O O O Si Si O O O Zn Si O O Zn O O Zn O O Si Zn O O O Si Si O O O Zn Si O O Zn O Te Te Mo Mo Te Te Te Te Mo Mo Te Te Te Te Mo Mo Te Te Te Te Mo Mo Te Te Te Te Mo Mo Te Te Te Te Mo Mo Te Te", "substrate_atoms": 120, "positions_from_the_learned_potential_A": [[0.34, 5.27, 7.1], [-5.6, 6.94, 7.74], [0.41, 2.44, 7.6], [3.28, 6.35, 8.52], [0.43, 4.02, 8.07], [-2.74, 8.15, 8.77], [1.71, 4.19, 9.09], [-4.49, 7.51, 9.31], [-0.94, 3.98, 9.08], [-3.94, 11.44, 9.39], [-4.94, 7.82, 10.83], [0.55, 2.02, 10.8], [-4.05, 11.81, 10.96], [-3.81, 8.9, 11.34], [1.37, 4.83, 11.8], [-0.55, 2.44, 11.96], [-4.92, 6.61, 11.91], [-0.18, 3.92, 12.46], [-1.27, 5.7, 12.67], [-2.24, 7.7, 13.09], [2.35, 5.03, 13.59], [-3.91, 7.04, 14.01], [-4.99, 8.81, 14.21], [-0.29, 6.12, 14.68], [-4.68, 10.3, 14.74], [0.48, 1.47, 14.86], [-3.21, 10.32, 15.46], [-2.83, 7.26, 15.78], [1.17, 4.26, 15.82], [-0.3, 4.98, 15.83], [-3.14, 7.79, 17.27], [-4.6, 8.5, 17.28], [-0.61, 5.51, 17.32], [-0.22, 2.44, 17.65], [-3.91, 11.3, 18.24], [1.25, 2.46, 18.36], [-3.14, 6.64, 18.43], [1.56, 3.95, 18.89], [0.48, 5.73, 19.1], [-5.78, 7.73, 19.51], [-1.19, 5.06, 20.01], [-2.16, 7.07, 20.43], [-3.27, 8.84, 20.64], [1.5, 6.17, 21.21], [-2.9, 10.32, 21.15], [-4.82, 7.94, 21.3], [0.33, 3.91, 21.83], [-6.41, 7.41, 22.19], [-4.01, 10.75, 22.31], [1.51, 4.97, 22.3], [0.4, 1.4, 23.74], [-2.73, 8.54, 23.77], [1.07, 5.28, 23.83], [-5.35, 8.71, 24.18], [-0.73, 4.63, 24.22], [-3.89, 8.72, 24.95], [-6.84, 6.51, 24.66], [-3.65, 10.24, 25.48], [2.02, 5.98, 25.4], [-3.81, 7.49, 25.97], [-4.95, 5.27, 7.1], [-0.32, 6.94, 7.74], [-1.33, 8.87, 7.6], [-2.0, 6.35, 8.52], [-1.31, 10.44, 8.07], [-0.99, 1.72, 8.77], [-3.57, 4.19, 9.09], [0.79, 7.51, 9.31], [-2.69, 10.4, 9.08], [-2.2, 5.01, 9.39], [0.34, 7.82, 10.83], [-1.19, 8.44, 10.8], [-2.31, 5.38, 10.96], [-2.07, 2.47, 11.34], [-3.91, 4.83, 11.8], [-2.3, 8.87, 11.96], [0.37, 6.61, 11.91], [-1.93, 10.35, 12.46], [-3.01, 12.12, 12.67], [-0.5, 1.28, 13.09], [-2.93, 5.03, 13.59], [1.38, 7.04, 14.01], [0.29, 8.81, 14.21], [-5.57, 6.12, 14.68], [-2.94, 3.88, 14.74], [-1.27, 7.89, 14.86], [-1.47, 3.9, 15.46], [2.46, 7.26, 15.78], [-4.11, 4.26, 15.82], [-2.04, 11.4, 15.83], [-1.39, 1.36, 17.27], [0.68, 8.5, 17.28], [-5.89, 5.51, 17.32], [-1.96, 8.87, 17.65], [-2.16, 4.87, 18.24], [-0.49, 8.89, 18.36], [2.14, 6.64, 18.43], [-3.72, 3.95, 18.89], [-4.81, 5.73, 19.1], [-0.5, 7.73, 19.51], [-2.93, 11.49, 20.01], [-0.42, 0.64, 20.43], [-1.51, 2.44, 20.67], [-3.82, 6.16, 21.18], [-1.16, 3.92, 21.16], [0.48, 7.94, 21.27], [-1.39, 10.28, 21.78], [-1.08, 7.28, 22.12], [-2.28, 4.36, 22.31], [-3.82, 4.96, 22.27], [-1.33, 7.72, 23.65], [-0.93, 2.38, 23.93], [-4.27, 5.33, 23.78], [-0.08, 8.71, 24.02], [-2.43, 11.21, 24.45], [-2.28, 2.43, 24.95], [-1.4, 6.42, 24.59], [-2.17, 3.99, 25.43], [-3.1, 5.82, 25.37], [1.35, 7.68, 26.01], [-1.73, 8.16, 38.98], [-3.5, 4.92, 38.4], [0.03, 8.84, 37.04], [-5.25, 6.51, 36.85], [-1.72, 10.43, 35.53], [0.03, 7.18, 34.92], [-3.5, 4.5, 32.19], [-1.74, 7.76, 31.53], [-1.73, 10.28, 30.25], [-3.55, 6.18, 30.07], [0.04, 8.72, 28.71], [-5.26, 5.48, 28.1], [-1.75, 1.73, 38.98], [0.03, 4.92, 38.4], [0.02, 2.41, 37.04], [-1.73, 6.51, 36.85], [-1.74, 4.01, 35.53], [0.01, 0.76, 34.92], [0.02, 4.52, 32.18], [1.8, 7.78, 31.54], [-1.73, 3.87, 30.23], [0.06, 6.21, 30.06], [0.02, 2.29, 28.68], [-1.73, 5.57, 28.16], [-5.25, 8.16, 38.98], [-3.48, 11.35, 38.4], [-3.49, 8.84, 37.04], [1.79, 6.51, 36.85], [1.78, 4.01, 35.53], [-3.49, 7.18, 34.92], [-3.49, 10.96, 32.18], [-5.27, 7.76, 31.57], [1.78, 3.83, 30.25], [-3.46, 12.62, 30.03], [-3.49, 8.69, 28.76], [1.79, 5.47, 28.15]], "relaxed_positions_A": [[0.34, 5.27, 7.1], [-5.6, 6.94, 7.74], [0.41, 2.44, 7.6], [3.28, 6.35, 8.52], [0.43, 4.02, 8.07], [-2.74, 8.15, 8.77], [1.71, 4.19, 9.09], [-4.49, 7.51, 9.31], [-0.94, 3.98, 9.08], [-3.94, 11.44, 9.39], [-4.94, 7.82, 10.83], [0.55, 2.02, 10.8], [-4.05, 11.81, 10.96], [-3.81, 8.9, 11.34], [1.37, 4.83, 11.8], [-0.55, 2.44, 11.96], [-4.92, 6.61, 11.91], [-0.18, 3.92, 12.46], [-1.27, 5.7, 12.67], [-2.24, 7.7, 13.09], [2.35, 5.03, 13.59], [-3.91, 7.04, 14.01], [-4.99, 8.81, 14.21], [-0.29, 6.12, 14.68], [-4.68, 10.3, 14.74], [0.48, 1.47, 14.86], [-3.21, 10.32, 15.46], [-2.83, 7.26, 15.78], [1.17, 4.26, 15.82], [-0.3, 4.98, 15.83], [-3.14, 7.79, 17.27], [-4.6, 8.5, 17.28], [-0.61, 5.51, 17.32], [-0.22, 2.44, 17.65], [-3.91, 11.3, 18.24], [1.25, 2.46, 18.36], [-3.14, 6.64, 18.43], [1.56, 3.95, 18.89], [0.48, 5.73, 19.1], [-5.78, 7.73, 19.51], [-1.19, 5.06, 20.01], [-2.16, 7.07, 20.43], [-3.27, 8.84, 20.62], [1.5, 6.16, 21.2], [-2.91, 10.31, 21.15], [-4.81, 7.93, 21.31], [0.33, 3.91, 21.82], [-6.41, 7.41, 22.18], [-4.03, 10.73, 22.28], [1.5, 4.96, 22.3], [0.38, 1.4, 23.73], [-2.76, 8.53, 23.74], [1.07, 5.29, 23.83], [-5.38, 8.74, 24.17], [-0.7, 4.65, 24.28], [-3.92, 8.72, 24.93], [-6.84, 6.51, 24.65], [-3.66, 10.25, 25.46], [2.04, 5.95, 25.43], [-3.84, 7.48, 25.93], [-4.95, 5.27, 7.1], [-0.32, 6.94, 7.74], [-1.33, 8.87, 7.6], [-2.0, 6.35, 8.52], [-1.31, 10.44, 8.07], [-0.99, 1.72, 8.77], [-3.57, 4.19, 9.09], [0.79, 7.51, 9.31], [-2.69, 10.4, 9.08], [-2.2, 5.01, 9.39], [0.34, 7.82, 10.83], [-1.19, 8.44, 10.8], [-2.31, 5.38, 10.96], [-2.07, 2.47, 11.34], [-3.91, 4.83, 11.8], [-2.3, 8.87, 11.96], [0.37, 6.61, 11.91], [-1.93, 10.35, 12.46], [-3.01, 12.12, 12.67], [-0.5, 1.28, 13.09], [-2.93, 5.03, 13.59], [1.38, 7.04, 14.01], [0.29, 8.81, 14.21], [-5.57, 6.12, 14.68], [-2.94, 3.88, 14.74], [-1.27, 7.89, 14.86], [-1.47, 3.9, 15.46], [2.46, 7.26, 15.78], [-4.11, 4.26, 15.82], [-2.04, 11.4, 15.83], [-1.39, 1.36, 17.27], [0.68, 8.5, 17.28], [-5.89, 5.51, 17.32], [-1.96, 8.87, 17.65], [-2.16, 4.87, 18.24], [-0.49, 8.89, 18.36], [2.14, 6.64, 18.43], [-3.72, 3.95, 18.89], [-4.81, 5.73, 19.1], [-0.5, 7.73, 19.51], [-2.93, 11.49, 20.01], [-0.42, 0.64, 20.43], [-1.52, 2.43, 20.65], [-3.83, 6.15, 21.16], [-1.17, 3.91, 21.16], [0.48, 7.94, 21.28], [-1.39, 10.28, 21.77], [-1.08, 7.29, 22.11], [-2.3, 4.34, 22.29], [-3.83, 4.95, 22.27], [-1.34, 7.73, 23.64], [-0.96, 2.36, 23.89], [-4.27, 5.34, 23.77], [-0.11, 8.74, 24.02], [-2.41, 11.22, 24.48], [-2.3, 2.42, 24.93], [-1.41, 6.43, 24.59], [-2.17, 3.98, 25.41], [-3.1, 5.82, 25.38], [1.34, 7.67, 25.98], [-1.73, 8.3, 39.11], [-3.5, 5.06, 38.53], [0.03, 8.98, 37.18], [-5.26, 6.65, 36.98], [-1.73, 10.58, 35.66], [0.02, 7.32, 35.05], [-3.47, 4.51, 32.23], [-1.71, 7.78, 31.62], [-1.7, 10.31, 30.31], [-3.48, 6.19, 30.11], [0.02, 8.73, 28.74], [-5.22, 5.51, 28.15], [-1.75, 1.87, 39.11], [0.02, 5.06, 38.53], [0.01, 2.55, 37.18], [-1.74, 6.65, 36.98], [-1.75, 4.15, 35.66], [0.0, 0.9, 35.05], [0.03, 4.52, 32.2], [1.81, 7.78, 31.58], [-1.73, 3.86, 30.26], [0.02, 6.2, 30.09], [0.03, 2.29, 28.71], [-1.73, 5.57, 28.17], [-5.26, 8.3, 39.11], [-3.48, 11.49, 38.53], [-3.49, 8.98, 37.18], [1.78, 6.65, 36.98], [1.77, 4.15, 35.66], [-3.5, 7.32, 35.05], [-3.47, 10.96, 32.23], [-5.24, 7.77, 31.6], [1.81, 3.86, 30.29], [-3.46, 12.61, 30.07], [-3.46, 8.71, 28.79], [1.79, 5.5, 28.18]], "largest_force_eV_per_A": 0.068}, "notes_on_the_results": {"warnings": ["MoTe₂ has few states at its Fermi level, which its faces, strain or doping can therefore move, and it's calculated without spin–orbit coupling."]}, "run_times": ["structure search with the learned potential PET-MAD and D3 (156 atoms): 670 s on 16 vCPUs (AMD EPYC).", "r²SCAN+rVV10 potentials and edges of a bulk crystal in our DFT code (20 atoms): 7 s on 16 vCPUs (AMD EPYC).", "HSE06 band edges of a bulk crystal in our DFT code (20 atoms): 13 s on 16 vCPUs (AMD EPYC).", "r²SCAN+rVV10 relaxation of a slab in our DFT code, 5 runs (36 to 156 atoms): 19 to 333 s each on 16 vCPUs (AMD EPYC).", "r²SCAN+rVV10 single point of a slab in our DFT code, 2 runs (156 atoms): 451 to 464 s each on 60 vCPUs (Intel Xeon).", "r²SCAN+rVV10 single point of a slab in our DFT code, 3 runs (36 to 120 atoms): 61 to 199 s each on 16 vCPUs (AMD EPYC)."]}